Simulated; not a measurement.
{"formula": "Cs4RbAt5", "space_group": "Immm", "property": "orbital make-up of the electronic states", "method": {"name": "r²SCAN+rVV10, with Löwdin's projections of the states", "program": "our DFT code", "known_error": "In our tests on 61 crystals, our DFT code and VASP agreed within 0.05 eV on a centre and 1 point on a share nine times in ten, but another choice of orbitals often changes a share by 10 to 60% of itself, and typically moves a centre by 0.1 eV, or by 0.3 for an early metal's d and 0.7 for a metal's p."}, "notes": ["Our DFT code projects the states on free atoms' orbitals, made orthogonal by Löwdin's method, and our own script averages over energy, so counts and shares are approximate.", "A shell's centre is the mean energy of the middle 80% of its filled states, over all its element's atoms, and its marks are the means around their 10% and 90% points. Its count includes its share of the bonds, so a formally empty shell has one too.", "Energies are from the valence-band top, and states are counted down to −17 eV. A shell may have gaps between its marks, so its centre is a mean and needn't be a level. Weight in a distant band can pull a mark far out, and the centre too.", "The shares of the highest filled and the lowest empty state are means over any states that are degenerate with them. Those within 0.3 eV can differ, since a flatter band nearby can outweigh that state.", "The empty d shell of Cs isn't projected on, so the other atoms' shares take in part of that weight.", "These states are calculated without spin–orbit coupling, which would split At 6p, Cs 5p and Rb 4p.", "The remaining notes are on the crystal's structure and ground state.", "Nearly all the compounds of At from which the hull is built are copies of like elements' compounds, so a missing competing phase is likelier than usual.", "Spin–orbit coupling, left out unless a result names it, is strong in At. In our r²SCAN tests it raised four astatides' formation energies by 0.2 eV per At atom, lowered KAtF₄'s by as much, and narrowed the astatides' gaps by up to 0.9 eV.", "The gap in r²SCAN+rVV10 is typically 20 to 30% too narrow, by our tests.", "With spin–orbit coupling a gap in r²SCAN+rVV10 is usually too narrow, so it needn't be nearer the real one than the gap without."], "caution": "Some of these results are doubtful; see the notes after them.", "structure": {"cell": {"a": 5.477, "b": 7.771, "c": 27.474}, "sites": [["Cs", "4i", 0, 0, 0.1966], ["Cs", "4i", 0, 0, 0.3999], ["Rb", "2a", 0, 0, 0], ["At", "2d", 0.5, 0, 0.5], ["At", "4j", 0.5, 0, 0.0941], ["At", "4j", 0.5, 0, 0.2981]], "relaxed_in": "r²SCAN+rVV10", "starting_structure": "a guess, made by putting other elements into another crystal's structure, with its cell estimated from like compounds, by learned potentials and a fit to DFT's volumes"}, "values": {"filled_shells": {"Cs 5p": {"electrons_per_atom": 6.0, "centre_eV": -7.21, "lower_mark_eV": -7.3, "upper_mark_eV": -7.1}, "Rb 4p": {"electrons_per_atom": 6.0, "centre_eV": -9.86, "lower_mark_eV": -9.9, "upper_mark_eV": -9.8}, "At 6p": {"electrons_per_atom": 5.7, "centre_eV": -0.4, "lower_mark_eV": -0.8, "upper_mark_eV": -0.2}}, "shares_within_0.3_eV_of_the_valence_band_top_percent": {"At 6p": 97, "the rest": 3}, "shares_within_0.3_eV_of_the_conduction_band_bottom_percent": {"At 6p": 2, "the rest": 98}, "shares_of_the_highest_filled_state_percent": {"At 6p": 99, "the rest": 1}, "shares_of_the_lowest_empty_state_percent": {"the rest": 100}}, "ground_state": {"method": "r²SCAN+rVV10", "program": "our DFT code", "energy_above_hull_meV_per_atom": 36, "magnetic_order": "none"}, "notes_on_the_results": {"notes": ["The highest energy at which Cs 5p holds most of the states is −7.12 eV, and the next band begins 6.10 eV above that. The highest energy at which Rb 4p holds most of the states is −9.82 eV, and the next band begins 2.45 eV above that.", "The rest of the states lies in shells that aren't named, such as most elements' outer s, or in no orbital, as between the atoms. At the conduction-band bottom it is so large that the named shells are a poor description. Most metals' empty p shells aren't projected on, so their neighbours' counts and shares take in part of that weight."]}, "run_times": {"this_property": ["Our DFT code, r²SCAN+rVV10 single point with density of states (10 atoms, 5×5×5 k-mesh, 11×11×11 k-mesh for the density of states): 74 s on 16 vCPUs (Intel Xeon)."]}}